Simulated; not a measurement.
{"material": "Fm-3m LaAs(100) on Fm-3m PbSe(100)", "family": "junctions of semiconductors and insulators", "design": {"substrate": "PbSe", "film": "LaAs", "fit": 1}, "method": "Our DFT code. r²SCAN+rVV10 with PAW at 480 eV and a dipole correction, on two stoichiometric slabs that meet at one interface, in vacuum. A metal's slab is about 12 Å thick, and another's about 18 to 22 Å, or less in the densest crystals. The learned potential PET-MAD, with D3, thins the strained film, relaxes each slab's far face, and searches the placings of a few stored endings. It moves a magnetic metal, and some other magnets, only as a whole, and those thin as a usual metal does. For up to three pairs of endings, DFT then relaxes up to 6 Å on each side of the interface, with the rest of the film rigid, and the same atoms of each slab alone. The values are those of the pair with the highest work of separation less the cost of its two cuts, which is the potential's less what the bare slabs gain in DFT. Band edges are the unstrained bulk crystals' in HSE06, plus spin–orbit shifts from r²SCAN in VASP where an element is as heavy as Cu (in a magnet, only with Se, Br, Te or I). They are lined up by the atoms' potentials in each slab's middle, and followed to the interface along any field there. Where a metal's carriers enter r²SCAN's own bands, they are read just behind the relaxed atoms. The crystals were relaxed once beforehand in VASP's r²SCAN+rVV10, and PET-MAD ranked their faces.", "check_against_measurements": {"summary": "The valence offsets were compared with published measurements on 103 pairs, whatever face was measured, and the conduction offsets on 40, many of them derived from measured gaps. They were 0.91 and 0.93 eV off (root mean square). Half of the valence offsets were within 0.38 eV, but 19 missed by over 1 eV, and the worst by 3.9 eV. Sorted afterwards, those with a face that is said to be made neutral by a partly filled plane, or with a warning of a field, did no better than predicting no change, and those with a gap of over 6 eV were about 1.2 eV off. The work and the dipole are unchecked. About a fifth of the library was added after this comparison: most of its magnets, ordered alloys and semimetals, every crystal of over 24 atoms, and those with Pr, Nd or a noble gas.", "properties": {"valence offset": {"bar": "missed, with a mean error in a change of 0.92 eV, against a bar of 0.35 and 1.76 for predicting no change", "least_change_taken_as_resolved": "0.95 eV"}, "conduction offset": {"bar": "missed, with a mean error in a change of 0.70 eV, against a bar of 0.35 and 1.42 for predicting no change", "least_change_taken_as_resolved": "0.95 eV"}}}, "known_limit": "Our DFT code often warns that a k-mesh, which is shifted off Γ, lacks the crystal's symmetry. For 107 bulk crystals with that warning, the HSE06 gaps were within 0.1 eV of VASP's. Its effect on the slabs is untested.", "no_result": "LaAs has no gap in HSE06 with spin–orbit coupling.", "run_times": ["structure search with the learned potential PET-MAD and D3 (32 atoms): 73 s on 16 vCPUs (AMD EPYC).", "r²SCAN+rVV10 potentials and edges of a bulk crystal in our DFT code, 2 runs (2 atoms): 4 to 5 s each on 16 vCPUs (AMD EPYC).", "HSE06 band edges of a bulk crystal in our DFT code, 2 runs (2 atoms): 5 to 6 s each on 16 vCPUs (AMD EPYC)."]}